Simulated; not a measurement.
{"formula": "Rb5AuPoO2", "space_group": "P4/mmm", "property": "band gap", "method": {"name": "HSE06, without phonons or spin–orbit coupling, but for the values that name the coupling", "program": "dft", "known_error": "We have no test against measurement on compounds of Po or At, and in our tests on 56 of Tl, Pb or Bi, HSE06 without spin–orbit coupling missed the measured gap by 0.5 eV on average, and was usually too wide."}, "notes": ["The change that spin–orbit coupling makes to the gap is from HSE06 made self-consistent with it.", "In our tests on 16 gaps under 4 eV, HSE06 with the coupling was 0.2 eV narrower than measured on average, and it can be 1 eV narrower in an ionic crystal.", "The remaining notes are on the crystal's structure and ground state.", "Nearly all the compounds of Po from which the hull is built are copies of like elements' compounds, so a missing competing phase is likelier than usual."], "values": {"band_gap_eV": 2.26, "gap_type": "indirect", "valence_top_at": "Z", "conduction_bottom_at": "X", "least_direct_gap_eV": 2.37, "least_direct_gap_at": "X", "band_gap_with_spin_orbit_eV": 1.88, "least_direct_gap_with_spin_orbit_eV": 2.01}, "structure": {"cell": {"a": 5.653, "c": 9.487}, "sites": [["Rb", "1a", 0, 0, 0], ["Rb", "4i", 0, 0.5, 0.2688], ["Au", "1b", 0, 0, 0.5], ["Po", "1c", 0.5, 0.5, 0], ["O", "2g", 0, 0, 0.289]], "relaxed_in": "r²SCAN+rVV10", "starting_structure": "a guess, made by putting other elements into another crystal's structure, with its cell estimated from like compounds, by learned potentials and a fit to DFT's volumes"}, "ground_state": {"method": "r²SCAN+rVV10", "program": "dft", "energy_above_hull_meV_per_atom": 0, "band_gap_eV": 1.19, "band_gap_with_spin_orbit_eV": 1.05, "magnetic_order": "none"}, "run_times": {"this_property": ["HSE06 single point with band energies, 2 runs (9 atoms): 6 s (18 k-points, bands at 1 k-point) and 12 s (75 k-points, bands at 4 k-points) on 16 vCPUs (AMD EPYC).", "HSE06+SOC single point with band energies (9 atoms, 18 k-points, bands at 1 k-point): 2.9 min on 16 vCPUs (Intel Xeon).", "Together these used 51 vCPU-minutes."]}}